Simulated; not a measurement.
{"material": "P-3m1 La₂O₃(0001) on P6₃mc InN(10-10)", "family": "junctions of semiconductors and insulators", "design": {"substrate": "InN", "film": "La2O3", "fit": 1}, "method": "One abrupt interface between two stoichiometric slabs in vacuum, at 0 K, with the film strained to the substrate. Each crystal was relaxed beforehand in r²SCAN+rVV10 in VASP. The learned potential PET-MAD ranked its faces and endings, and with D3 chose the arrangement, and but for a ferromagnet set the film's thinning and inner displacements and each slab's far face, which DFT holds as they are. r²SCAN+rVV10 in our DFT code (PAW, 480 eV, dipole correction) relaxed up to 6 Å on each side of the interface, and the same atoms of each slab alone, for up to three pairs of endings. The values are those of the pair with the highest work of separation less what its two cuts cost in the potential. Band edges are those of the unstrained bulk crystals in HSE06, plus any spin–orbit shift from r²SCAN in VASP, lined up by the atoms' potentials in each slab's middle, and followed to the interface along any field there.", "check_against_measurements": {"summary": "The valence offsets were compared with published measurements on 103 pairs, whatever face was measured, and the conduction offsets on 40, many of them derived from measured gaps. They were 0.91 and 0.93 eV off (root mean square). Half of the valence offsets were within 0.38 eV, but 19 missed by over 1 eV, and the worst by 3.9 eV. Sorted afterwards, those with a face that is said to be made neutral by a partly filled plane, or with a warning of a field, did no better than predicting no change, and those with a gap of over 6 eV were about 1.2 eV off. The work and the dipole are unchecked. About a fifth of the library was added after this comparison: most of its magnets, ordered alloys and semimetals, every crystal of over 24 atoms, and those with Pr, Nd or a noble gas.", "properties": {"valence offset": {"bar": "missed, with a mean error in a change of 0.92 eV, against a bar of 0.35 and 1.76 for predicting no change", "least_change_taken_as_resolved": "0.95 eV"}, "conduction offset": {"bar": "missed, with a mean error in a change of 0.70 eV, against a bar of 0.35 and 1.42 for predicting no change", "least_change_taken_as_resolved": "0.95 eV"}}}, "warnings": ["Nothing tests whether the two crystals would react, or whether this interface could be grown. Other faces, endings or oxygen contents can give very different values."], "caution": "Some of these results are doubtful; see the notes after them.", "substrate": {"formula": "InN", "space_group": "P6_3mc", "lattice_lengths_A": [3.54, 3.54, 5.723], "face": "(10-10)", "cells_in_the_ending": 1, "outer_planes_before_relaxing": "InN, InN at 1.0 Å", "hse06_gap_eV": 0.68, "spin_orbit_coupling_included": true, "bare_ionisation_energy_eV": 5.9, "bare_electron_affinity_eV": 5.21}, "film": {"formula": "La2O3", "space_group": "P-3m1", "lattice_lengths_A": [3.924, 3.924, 6.077], "face": "(0001)", "cells_in_the_ending": 1, "outer_planes_before_relaxing": "O, La at 0.7 Å, O at 2.1 Å", "hse06_gap_eV": 5.27, "spin_orbit_coupling_included": true, "bare_ionisation_energy_eV": 6.25, "bare_electron_affinity_eV": 0.98}, "fit": "3 cells of La₂O₃(0001) on 2 of InN(10-10), with [01-10] along [1-21-3], in 40.5 Å² and 109 atoms; the film is strained by +4.2% and −2.8% in the plane and −0.7% along its normal", "values": {"valence_offset_eV": -1.3, "conduction_offset_eV": 3.29, "work_of_separation_J_per_m2": 1.43, "shortest_distance_across_A": 2.14, "interface_dipole_eV": -0.95, "alignment": "straddling (type I), with the lower conduction edge in InN and the higher valence edge in InN"}, "standard_errors": {}, "definitions": {"valence_offset_eV": "The film's valence edge less the substrate's.", "conduction_offset_eV": "The film's conduction edge less the substrate's.", "work_of_separation_J_per_m2": "The energy to part the interface into two relaxed slabs, with the film still strained.", "shortest_distance_across_A": "The shortest distance between an atom of the substrate and one of the film.", "interface_dipole_eV": "How far joining raises the film's levels against the substrate's, from where a common vacuum level puts them."}, "search": ["the learned potential PET-MAD, with D3's dispersion, relaxed 32 placings, and has a work of separation of 1.50 J/m² for this one", "InN ends, before relaxing and in one cell of its face, in InN, InN at 1.0 Å", "La₂O₃ ends, before relaxing and in one cell of its face, in O, La at 0.7 Å, O at 2.1 Å"], "other_endings": [], "bonding": "shortest distance across 2.14 Å (O–In, the film's atom first); contacts within 1.17 times their covalent radii and 0.7 Å of both atoms' shortest: O–In 4.9 per nm² at 2.14–2.17 Å, La–N 4.9 per nm² at 2.58–3.05 Å", "structure": {"cell_A": [[3.54, 5.723, 0.0], [-3.54, 5.723, 0.0], [0.0, 0.0, 56.0]], "symbols": "In N In N In N In N In N In N In N In N In N In N In N In N In N In N In N In N In N In N In N In N In N In N In N In N In N In N In N In N In N In N In N In N O La O La O O La O La O O La O La O O La O La O O La O La O O La O La O O La O La O O La O La O O La O La O", "substrate_atoms": 64, "positions_from_the_learned_potential_A": [[-1.77, 5.55, 7.81], [1.77, 3.54, 7.52], [-0.0, 2.88, 8.45], [-0.0, 0.72, 8.54], [-0.0, 5.71, 10.64], [-0.0, 9.28, 10.57], [1.77, 2.89, 11.59], [-1.77, 6.44, 11.6], [-1.77, 5.73, 13.64], [1.77, 3.57, 13.64], [0.0, 2.87, 14.67], [0.0, 0.7, 14.67], [-0.0, 5.73, 16.71], [-0.0, 9.29, 16.71], [1.77, 2.87, 17.73], [-1.77, 6.43, 17.73], [-1.77, 5.73, 19.78], [1.77, 3.57, 19.78], [0.0, 2.87, 20.8], [0.0, 0.7, 20.8], [-0.0, 5.73, 22.84], [-0.0, 9.29, 22.84], [1.77, 2.87, 23.86], [-1.77, 6.43, 23.86], [-1.78, 5.74, 25.9], [1.79, 3.58, 25.91], [0.02, 2.86, 26.87], [-0.0, 0.69, 26.96], [-0.14, 5.73, 28.98], [0.14, 9.3, 28.96], [-1.7, 8.66, 29.8], [-1.82, 6.52, 30.17], [1.77, 5.55, 7.81], [-1.77, 3.54, 7.52], [-0.0, 8.6, 8.45], [-0.0, 6.45, 8.54], [-0.0, 11.44, 10.64], [-0.0, 3.56, 10.57], [-1.77, 2.89, 11.59], [1.77, 6.44, 11.6], [1.77, 5.73, 13.64], [-1.77, 3.57, 13.64], [0.0, 8.6, 14.67], [0.0, 6.43, 14.67], [-0.0, 0.01, 16.71], [-0.0, 3.57, 16.71], [-1.77, 2.87, 17.73], [1.77, 6.43, 17.73], [1.77, 5.73, 19.78], [-1.77, 3.57, 19.78], [0.0, 8.6, 20.8], [0.0, 6.43, 20.8], [-0.0, 0.01, 22.84], [-0.0, 3.57, 22.84], [-1.77, 2.87, 23.86], [1.77, 6.43, 23.86], [1.76, 5.75, 25.92], [-1.75, 3.57, 25.89], [0.03, 8.6, 26.89], [-0.03, 6.44, 26.93], [-3.51, 5.74, 29.04], [0.0, 3.57, 28.92], [1.87, 8.32, 29.78], [1.68, 6.22, 29.98], [1.53, 5.88, 48.48], [-0.74, 5.88, 47.88], [0.22, 7.79, 46.33], [1.3, 5.88, 44.85], [-0.99, 5.88, 44.19], [1.28, 5.88, 42.42], [-1.01, 5.88, 41.77], [0.12, 7.78, 40.29], [1.24, 5.88, 38.81], [-1.04, 5.88, 38.16], [1.24, 5.91, 36.41], [-0.96, 5.86, 35.69], [0.18, 8.18, 34.19], [0.98, 5.99, 32.42], [-1.33, 5.88, 33.27], [-2.01, 7.79, 48.48], [-0.74, 2.07, 47.88], [0.22, 3.97, 46.33], [-2.25, 7.79, 44.85], [-0.99, 2.06, 44.19], [-2.26, 7.79, 42.42], [-1.01, 2.06, 41.77], [0.12, 3.97, 40.29], [1.24, 2.06, 38.81], [-1.04, 2.06, 38.16], [-2.31, 7.68, 36.36], [-1.12, 2.12, 35.72], [0.3, 3.71, 34.38], [0.87, 2.05, 32.8], [-1.34, 2.54, 31.9], [-2.01, 3.97, 48.48], [-0.74, 9.7, 47.88], [-3.32, 5.88, 46.33], [-2.25, 3.97, 44.85], [-0.99, 9.69, 44.19], [-2.26, 3.97, 42.42], [-1.01, 9.69, 41.77], [-3.42, 5.88, 40.29], [-2.3, 3.97, 38.81], [-1.04, 9.69, 38.16], [-2.31, 4.06, 36.35], [2.39, 3.94, 35.73], [2.87, 5.96, 33.83], [0.75, 9.86, 32.71], [2.04, 3.8, 31.78]], "relaxed_positions_A": [[-1.77, 5.55, 7.81], [1.77, 3.54, 7.52], [0.0, 2.88, 8.45], [-0.0, 0.72, 8.54], [-0.0, 5.71, 10.64], [-0.0, 9.28, 10.57], [1.77, 2.89, 11.59], [-1.77, 6.44, 11.6], [-1.77, 5.73, 13.64], [1.77, 3.57, 13.64], [0.0, 2.87, 14.67], [0.0, 0.7, 14.67], [0.0, 5.73, 16.71], [0.0, 9.29, 16.71], [1.77, 2.87, 17.73], [-1.77, 6.43, 17.73], [-1.77, 5.73, 19.78], [1.77, 3.57, 19.78], [0.0, 2.87, 20.8], [0.0, 0.7, 20.8], [0.0, 5.73, 22.84], [0.0, 9.29, 22.84], [1.77, 2.87, 23.86], [-1.77, 6.43, 23.86], [-1.79, 5.74, 25.91], [1.79, 3.58, 25.91], [0.01, 2.86, 26.88], [-0.01, 0.69, 26.96], [-0.16, 5.73, 28.99], [0.14, 9.3, 28.96], [-1.7, 8.68, 29.8], [-1.83, 6.54, 30.16], [1.77, 5.55, 7.81], [-1.77, 3.54, 7.52], [0.0, 8.6, 8.45], [-0.0, 6.45, 8.54], [-0.0, 11.44, 10.64], [-0.0, 3.56, 10.57], [-1.77, 2.89, 11.59], [1.77, 6.44, 11.6], [1.77, 5.73, 13.64], [-1.77, 3.57, 13.64], [0.0, 8.6, 14.67], [0.0, 6.43, 14.67], [0.0, 0.01, 16.71], [0.0, 3.57, 16.71], [-1.77, 2.87, 17.73], [1.77, 6.43, 17.73], [1.77, 5.73, 19.78], [-1.77, 3.57, 19.78], [0.0, 8.6, 20.8], [0.0, 6.43, 20.8], [0.0, 0.01, 22.84], [0.0, 3.57, 22.84], [-1.77, 2.87, 23.86], [1.77, 6.43, 23.86], [1.76, 5.75, 25.93], [-1.75, 3.57, 25.89], [0.02, 8.6, 26.9], [-0.03, 6.44, 26.93], [-3.52, 5.74, 29.06], [-0.01, 3.57, 28.92], [1.86, 8.31, 29.79], [1.67, 6.21, 29.98], [1.54, 5.89, 48.49], [-0.74, 5.9, 47.89], [0.22, 7.8, 46.34], [1.3, 5.89, 44.86], [-0.99, 5.89, 44.2], [1.28, 5.89, 42.43], [-1.0, 5.89, 41.78], [0.12, 7.8, 40.3], [1.24, 5.89, 38.82], [-1.04, 5.89, 38.17], [1.24, 5.92, 36.42], [-0.96, 5.88, 35.69], [0.16, 8.12, 34.2], [1.0, 5.97, 32.46], [-1.3, 5.87, 33.22], [-2.01, 7.8, 48.49], [-0.74, 2.08, 47.89], [0.22, 3.98, 46.34], [-2.24, 7.8, 44.86], [-0.99, 2.08, 44.2], [-2.26, 7.8, 42.43], [-1.0, 2.08, 41.78], [0.12, 3.98, 40.3], [1.24, 2.08, 38.82], [-1.04, 2.08, 38.17], [-2.31, 7.69, 36.34], [-1.12, 2.12, 35.73], [0.3, 3.76, 34.36], [0.9, 2.06, 32.83], [-1.32, 2.54, 31.9], [-2.01, 3.99, 48.49], [-0.74, 9.71, 47.89], [-3.32, 5.89, 46.34], [-2.24, 3.99, 44.86], [-0.99, 9.71, 44.2], [-2.26, 3.99, 42.43], [-1.0, 9.71, 41.78], [-3.42, 5.89, 40.3], [-2.3, 3.99, 38.82], [-1.04, 9.71, 38.17], [-2.31, 4.07, 36.33], [2.39, 3.96, 35.74], [2.9, 5.96, 33.85], [0.78, 9.84, 32.75], [2.07, 3.8, 31.78]], "largest_force_eV_per_A": 0.044}, "notes_on_the_results": {"warnings": ["r²SCAN all but closes InN's gap, so its edges are less sure."]}, "run_times": ["structure search with the learned potential PET-MAD and D3 (109 atoms): 231 s on 16 vCPUs (AMD EPYC).", "r²SCAN+rVV10 potentials and edges of a bulk crystal in our DFT code, 2 runs (4 to 5 atoms): 4 to 6 s each on 16 vCPUs (AMD EPYC).", "HSE06 band edges of a bulk crystal in our DFT code, 2 runs (4 to 5 atoms): 6 to 7 s each on 16 vCPUs (AMD EPYC).", "r²SCAN+rVV10 relaxation of a slab in our DFT code, 3 runs (45 to 109 atoms): 92 to 555 s each on 16 vCPUs (AMD EPYC, Intel Xeon).", "r²SCAN+rVV10 single point of a slab in our DFT code, 3 runs (45 to 109 atoms): 25 to 106 s each on 16 vCPUs (AMD EPYC)."]}